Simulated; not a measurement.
{"series": "Reactions of Hf(CH3)2Cp2, by its Hf–Cp, at models of a dielectric's sites", "what_changes": "the site", "about": "These values are gathered from the members' own records, and the series may have further members that aren't given here. A pair of members is compared in the methods that have both. The methods disagree on it if two put it in opposite orders, each by more than any stated margin, and it's otherwise too close to tell if one is within that margin. Signs are counted likewise. A percentage is null where the mean size is within the margin. Agreement between methods doesn't show that they're right.", "quantities": [{"quantity": "the reaction's enthalpy at 298 K, in kJ/mol", "methods_and_checks": ["Single points in def2-TZVPD in PySCF, on ωB97X-D3(BJ) structures (or in a few cases ωB97X-V's) that the learned potential OrbMol-v2 proposed, with harmonic thermal terms. Each is one reaction of free molecules in the gas, which was listed by rule, and the pair may react faster in another way. Against measurements on small molecules, ωB97M-V missed three of our five marks. Its reaction enthalpies are off by 7 kJ/mol on average (8%) in 27 cases with no transition metal, which passed, and by 20 (24%) in 14 with one, which missed. Its 16 rates of abstraction are off threefold on average, which passed. Its 12 other rates are off twentyfold, and their changes between like cases by 106%, which missed. The worst are its only two of transition metals: Ti(NMe2)4 with NH3 is ten million times too slow, for no known reason, and Fe(CO)4 with H2, which changes spin, 20,000 times too fast. Its 20 activation energies are off by 7 kJ/mol (42%), which missed. In that order CCSD(T), which lacks that Ti case, is off by 6%, 16%, elevenfold, eightfold and 21%. Four more cases have no calculated rate. Nearly all the rates are of silanes and germanes, and none is of Mo, W, Ru, Rh or Ir, nor of an exchange between centres, a silylation, an addition to an oxo or a transfer of O. The second reactant is a small molecule that stands for one site of a surface, and its other groups only cap the bonds that would go on into the solid. It's free in the gas, so it lacks the solid's stiffness, crowding and neighbouring sites, and a cap that bends round and binds can set a value or a trend. Each molecule is taken as a monomer, though some dimerise, as many of Al's do. No site's model was checked against a measurement on a surface. So a small difference between two sites may be chance."], "members": [{"member": "a carbosilane ring of two Si (a low-k SiOCH, as cyclo[CH2SiH2CH2SiH2]), at its Si–C: Hf(CH3)2Cp2 + cyclo[CH2SiH2CH2SiH2] → Hf(CH2SiH2CH2SiH2(cyclo[CHCHCHCHCH]))(CH3)2Cp (Cp is cyclopentadienyl, C5H5)", "note": "Its own record has doubts.", "ωB97M-V": 73.9, "PW6B95-D3(BJ)": 84.0, "PBE0-D3(BJ)": 69.3, "r²SCAN-D4": 70.9}, {"member": "a chloride (silica, as SiCl(OSiH3)3), at its Si–Cl: Hf(CH3)2Cp2 + SiCl(OSiH3)3 → Hf(CH3)2CpCl + Si(OSiH3)3(cyclo[CHCHCHCHCH]) (Cp is cyclopentadienyl, C5H5)", "ωB97M-V": 56.1, "PW6B95-D3(BJ)": 61.6, "PBE0-D3(BJ)": 48.6, "r²SCAN-D4": 47.1}, {"member": "a fluoride (silica, as SiF(OSiH3)3), at its Si–F: Hf(CH3)2Cp2 + SiF(OSiH3)3 → Hf(CH3)2CpF + Si(OSiH3)3(cyclo[CHCHCHCHCH]) (Cp is cyclopentadienyl, C5H5)", "note": "Its own record has doubts.", "ωB97M-V": 92.6, "PW6B95-D3(BJ)": 102.1, "PBE0-D3(BJ)": 85.4, "r²SCAN-D4": 83.3}, {"member": "a geminal silanol (silica, as Si(OH)2(OSiH3)2), at its H–OSi(OH)(OSiH3)2: Hf(CH3)2Cp2 + Si(OH)2(OSiH3)2 → Hf(OSi(OH)(OSiH3)2)(CH3)2Cp + CpH (Cp is cyclopentadienyl, C5H5)", "note": "Its own record has doubts.", "ωB97M-V": -13.8, "PW6B95-D3(BJ)": -8.9, "PBE0-D3(BJ)": -12.9, "r²SCAN-D4": -18.8}, {"member": "a hydride (silica, as SiH(OSiH3)3), at its H–Si(OSiH3)3: Hf(CH3)2Cp2 + SiH(OSiH3)3 → Hf(Si(OSiH3)3)(CH3)2Cp + CpH (Cp is cyclopentadienyl, C5H5)", "note": "In the product the new group has bent back and binds the metal again (Hf–O 2.27 Å, order 0.30), which lowers its enthalpy and entropy. A surface may not allow that, unless it's by a neighbouring group of the site itself.", "ωB97M-V": 206.0, "PW6B95-D3(BJ)": 207.5, "PBE0-D3(BJ)": 199.4, "r²SCAN-D4": 208.0}, {"member": "a hydride (silica, as SiH(OSiH3)3), at its Si–H: Hf(CH3)2Cp2 + SiH(OSiH3)3 → HfH(CH3)2Cp + Si(OSiH3)3(cyclo[CHCHCHCHCH]) (Cp is cyclopentadienyl, C5H5)", "ωB97M-V": 166.3, "PW6B95-D3(BJ)": 179.2, "PBE0-D3(BJ)": 162.2, "r²SCAN-D4": 161.3}, {"member": "a hydride on nitride (silicon nitride, as SiH(NH2)3), at its Si–H: Hf(CH3)2Cp2 + SiH(NH2)3 → HfH(CH3)2Cp + Si(NH2)3(cyclo[CHCHCHCHCH]) (Cp is cyclopentadienyl, C5H5)", "ωB97M-V": 176.9, "PW6B95-D3(BJ)": 190.0, "PBE0-D3(BJ)": 172.4, "r²SCAN-D4": 171.3}, {"member": "a lone silanol (silica, as Si(OH)(OSiH3)3), at its H–OSi(OSiH3)3: Hf(CH3)2Cp2 + Si(OH)(OSiH3)3 → Hf(OSi(OSiH3)3)(CH3)2Cp + CpH (Cp is cyclopentadienyl, C5H5)", "note": "Its own record has doubts.", "ωB97M-V": -16.0, "PW6B95-D3(BJ)": -11.2, "PBE0-D3(BJ)": -16.1, "r²SCAN-D4": -20.9}, {"member": "a lone silanol (silica, as Si(OH)(OSiH3)3), at its Si–OH: Hf(CH3)2Cp2 + Si(OH)(OSiH3)3 → Hf(CH3)2Cp(OH) + Si(OSiH3)3(cyclo[CHCHCHCHCH]) (Cp is cyclopentadienyl, C5H5)", "ωB97M-V": 102.6, "PW6B95-D3(BJ)": 110.3, "PBE0-D3(BJ)": 97.1, "r²SCAN-D4": 95.6}, {"member": "a lone silanol, in its smallest model (silica, as SiH3OH), at its H–OSiH3: Hf(CH3)2Cp2 + SiH3OH → Hf(OSiH3)(CH3)2Cp + CpH (Cp is cyclopentadienyl, C5H5)", "note": "Its own record has doubts.", "ωB97M-V": -5.0, "PW6B95-D3(BJ)": 2.7, "PBE0-D3(BJ)": -4.6, "r²SCAN-D4": -13.6}, {"member": "a methyl (a low-k SiOCH, as Si(CH3)(OSiH3)3), at its Si–CH3: Hf(CH3)2Cp2 + Si(CH3)(OSiH3)3 → Hf(CH3)3Cp + Si(OSiH3)3(cyclo[CHCHCHCHCH]) (Cp is cyclopentadienyl, C5H5)", "note": "Its own record has doubts.", "ωB97M-V": 182.1, "PW6B95-D3(BJ)": 192.6, "PBE0-D3(BJ)": 177.1, "r²SCAN-D4": 174.4}, {"member": "a pair of neighbouring silanols (silica, as HOSiH2OSiH2OH), at its H–OSiH2OSiH2OH: Hf(CH3)2Cp2 + HOSiH2OSiH2OH → Hf(OSiH2OSiH2OH)(CH3)2Cp + CpH (Cp is cyclopentadienyl, C5H5)", "note": "In the product the new group has bent back and binds the metal again (Hf–O 2.49 Å, order 0.23), which lowers its enthalpy and entropy. A surface may not allow that, unless it's by a neighbouring group of the site itself. Its own record has other doubts.", "ωB97M-V": -21.1, "PW6B95-D3(BJ)": -11.6, "PBE0-D3(BJ)": -14.0, "r²SCAN-D4": -24.7}, {"member": "a phenolic hydroxyl (an oxidised carbon mask, or a resist, as C6H5OH), at its H–OC6H5: Hf(CH3)2Cp2 + C6H5OH → Hf(OC6H5)(CH3)2Cp + CpH (Cp is cyclopentadienyl, C5H5)", "note": "Its own record has doubts.", "ωB97M-V": 7.7, "PW6B95-D3(BJ)": 16.3, "PBE0-D3(BJ)": 7.6, "r²SCAN-D4": -0.3}, {"member": "a silanol beside a fluoride (silica, as SiF(OH)(OSiH3)2), at its H–OSiF(OSiH3)2: Hf(CH3)2Cp2 + SiF(OH)(OSiH3)2 → Hf(OSiF(OSiH3)2)(CH3)2Cp + CpH (Cp is cyclopentadienyl, C5H5)", "note": "Its own record has doubts.", "ωB97M-V": -14.3, "PW6B95-D3(BJ)": -8.9, "PBE0-D3(BJ)": -13.6, "r²SCAN-D4": -20.1}, {"member": "a silanol beside a methyl (a low-k SiOCH, as Si(OH)(CH3)(OSiH3)2), at its H–OSi(CH3)(OSiH3)2: Hf(CH3)2Cp2 + Si(OH)(CH3)(OSiH3)2 → Hf(OSi(CH3)(OSiH3)2)(CH3)2Cp + CpH (Cp is cyclopentadienyl, C5H5)", "note": "Its own record has doubts.", "ωB97M-V": -16.2, "PW6B95-D3(BJ)": -11.3, "PBE0-D3(BJ)": -15.5, "r²SCAN-D4": -21.1}, {"member": "a silanol on nitride (silicon nitride, as Si(OH)(NH2)3), at its H–OSi(NH2)3: Hf(CH3)2Cp2 + Si(OH)(NH2)3 → Hf(OSi(NH2)3)(CH3)2Cp + CpH (Cp is cyclopentadienyl, C5H5)", "note": "In the product the new group has bent back and binds the metal again (Hf–N 2.43 Å, order 0.35), which lowers its enthalpy and entropy. A surface may not allow that, unless it's by a neighbouring group of the site itself. Its own record has other doubts.", "ωB97M-V": -6.6, "PW6B95-D3(BJ)": -1.8, "PBE0-D3(BJ)": -4.9, "r²SCAN-D4": -12.0}, {"member": "a silanone, which is an Si=O (silica, as Si(O)(OSiH3)2), at its Si–O: Hf(CH3)2Cp2 + Si(O)(OSiH3)2 → Hf(OSi(OSiH3)2(cyclo[CHCHCHCHCH]))(CH3)2Cp (Cp is cyclopentadienyl, C5H5)", "note": "Its own record has doubts.", "ωB97M-V": -234.9, "PW6B95-D3(BJ)": -226.0, "PBE0-D3(BJ)": -241.4, "r²SCAN-D4": -235.9}, {"member": "a silazane ring of two Si (silicon nitride, as cyclo[NHSiH2NHSiH2]), at its H–cyclo[NSiH2NHSiH2]: Hf(CH3)2Cp2 + cyclo[NHSiH2NHSiH2] → Hf(cyclo[NSiH2NHSiH2])(CH3)2Cp + CpH (Cp is cyclopentadienyl, C5H5)", "note": "Its own record has doubts.", "ωB97M-V": 59.9, "PW6B95-D3(BJ)": 67.0, "PBE0-D3(BJ)": 56.8, "r²SCAN-D4": 53.3}, {"member": "a silazane ring of two Si (silicon nitride, as cyclo[NHSiH2NHSiH2]), at its Si–N: Hf(CH3)2Cp2 + cyclo[NHSiH2NHSiH2] → Hf(NHSiH2NHSiH2(cyclo[CHCHCHCHCH]))(CH3)2Cp (Cp is cyclopentadienyl, C5H5)", "note": "In the product the new group has bent back and binds the metal again (Hf–N 2.54 Å, order 0.27), which lowers its enthalpy and entropy. A surface may not allow that, unless it's by a neighbouring group of the site itself. Its own record has other doubts.", "ωB97M-V": 7.4, "PW6B95-D3(BJ)": 20.6, "PBE0-D3(BJ)": 3.3, "r²SCAN-D4": 3.7}, {"member": "a siloxane ring of four Si (silica, as cyclo[OSiH2OSiH2OSiH2OSiH2]), at its Si–O: Hf(CH3)2Cp2 + cyclo[OSiH2OSiH2OSiH2OSiH2] → Hf(OSiH2OSiH2OSiH2OSiH2(cyclo[CHCHCHCHCH]))(CH3)2Cp (Cp is cyclopentadienyl, C5H5)", "ωB97M-V": 62.4, "PW6B95-D3(BJ)": 66.5, "PBE0-D3(BJ)": 54.8, "r²SCAN-D4": 59.2}, {"member": "a siloxane ring of three Si (silica, as cyclo[OSiH2OSiH2OSiH2]), at its Si–O: Hf(CH3)2Cp2 + cyclo[OSiH2OSiH2OSiH2] → Hf(OSiH2OSiH2OSiH2(cyclo[CHCHCHCHCH]))(CH3)2Cp (Cp is cyclopentadienyl, C5H5)", "ωB97M-V": 48.2, "PW6B95-D3(BJ)": 56.2, "PBE0-D3(BJ)": 38.5, "r²SCAN-D4": 39.6}, {"member": "a siloxane ring of two Si (silica, as cyclo[OSiH2OSiH2]), at its Si–O: Hf(CH3)2Cp2 + cyclo[OSiH2OSiH2] → Hf(OSiH2OSiH2(cyclo[CHCHCHCHCH]))(CH3)2Cp (Cp is cyclopentadienyl, C5H5)", "ωB97M-V": -61.4, "PW6B95-D3(BJ)": -51.4, "PBE0-D3(BJ)": -69.3, "r²SCAN-D4": -70.6}, {"member": "an amino group (silicon nitride, as Si(NH2)4), at its H–NHSi(NH2)3: Hf(CH3)2Cp2 + Si(NH2)4 → Hf(NHSi(NH2)3)(CH3)2Cp + CpH (Cp is cyclopentadienyl, C5H5)", "note": "In the product the new group has bent back and binds the metal again (Hf–N 2.40 Å, order 0.37), which lowers its enthalpy and entropy. A surface may not allow that, unless it's by a neighbouring group of the site itself.", "ωB97M-V": 41.6, "PW6B95-D3(BJ)": 46.0, "PBE0-D3(BJ)": 41.0, "r²SCAN-D4": 38.5}, {"member": "an amino group (silicon nitride, as Si(NH2)4), at its Si–NH2: Hf(CH3)2Cp2 + Si(NH2)4 → Hf(CH3)2(NH2)Cp + Si(NH2)3(cyclo[CHCHCHCHCH]) (Cp is cyclopentadienyl, C5H5)", "note": "Its own record has doubts.", "ωB97M-V": 140.6, "PW6B95-D3(BJ)": 150.7, "PBE0-D3(BJ)": 134.1, "r²SCAN-D4": 131.1}, {"member": "an imide bridge (silicon nitride, as SiH3NHSiH3), at its H–N(SiH3)2: Hf(CH3)2Cp2 + SiH3NHSiH3 → Hf(N(SiH3)2)(CH3)2Cp + CpH (Cp is cyclopentadienyl, C5H5)", "ωB97M-V": 66.0, "PW6B95-D3(BJ)": 70.1, "PBE0-D3(BJ)": 62.4, "r²SCAN-D4": 57.8}, {"member": "an oxygen vacancy, which is an Si–Si bond (silica, as Si(OH)3(Si(OH)3)), at its Si–Si(OH)3: Hf(CH3)2Cp2 + Si(OH)3(Si(OH)3) → Hf(Si(OH)3)(CH3)2Cp + Si(OH)3(cyclo[CHCHCHCHCH]) (Cp is cyclopentadienyl, C5H5)", "note": "In the product the new group has bent back and binds the metal again (Hf–O 2.25 Å, order 0.38), which lowers its enthalpy and entropy. A surface may not allow that, unless it's by a neighbouring group of the site itself. Its own record has other doubts.", "ωB97M-V": 153.6, "PW6B95-D3(BJ)": 165.6, "PBE0-D3(BJ)": 158.3, "r²SCAN-D4": 156.6}, {"member": "boron's hydroxyl (silica, as B(OH)(OSiH3)2), at its H–OB(OSiH3)2: Hf(CH3)2Cp2 + B(OH)(OSiH3)2 → Hf(OB(OSiH3)2)(CH3)2Cp + CpH (Cp is cyclopentadienyl, C5H5)", "note": "Its own record has doubts.", "ωB97M-V": 7.7, "PW6B95-D3(BJ)": 13.7, "PBE0-D3(BJ)": 8.9, "r²SCAN-D4": 2.3}], "agreement": {"margin": 4.0, "all methods": {"on_each_member's_sign": {"agree": 22, "disagree": 0, "too_close_to_tell": 5}, "on_each_pair's_order": {"agree": 330, "disagree": 2, "too_close_to_tell": 19}}, "PW6B95-D3(BJ) against ωB97M-V": {"on_each_member's_sign": {"agree": 25, "disagree": 0, "too_close_to_tell": 2}, "on_each_pair's_order": {"agree": 332, "disagree": 0, "too_close_to_tell": 19}, "mean_difference": 7.75, "mean_absolute_difference_as_percent_of_the_mean_size": 10.3, "mean_absolute_difference_in_changes_between_members_as_percent_of_their_mean_size": 3.6}, "PBE0-D3(BJ) against ωB97M-V": {"on_each_member's_sign": {"agree": 26, "disagree": 0, "too_close_to_tell": 1}, "on_each_pair's_order": {"agree": 332, "disagree": 0, "too_close_to_tell": 19}, "mean_difference": -2.87, "mean_absolute_difference_as_percent_of_the_mean_size": 5.5, "mean_absolute_difference_in_changes_between_members_as_percent_of_their_mean_size": 4.8}, "r²SCAN-D4 against ωB97M-V": {"on_each_member's_sign": {"agree": 24, "disagree": 0, "too_close_to_tell": 3}, "on_each_pair's_order": {"agree": 334, "disagree": 0, "too_close_to_tell": 17}, "mean_difference": -5.42, "mean_absolute_difference_as_percent_of_the_mean_size": 7.7, "mean_absolute_difference_in_changes_between_members_as_percent_of_their_mean_size": 3.5}}}, {"quantity": "the enthalpy of the fastest path's highest saddle over the free reactants at 298 K, in kJ/mol", "methods_and_checks": ["Single points in def2-TZVPD in PySCF, on ωB97X-D3(BJ) structures (or in a few cases ωB97X-V's) that the learned potential OrbMol-v2 proposed, with harmonic thermal terms. Each is one reaction of free molecules in the gas, which was listed by rule, and the pair may react faster in another way. Against measurements on small molecules, ωB97M-V missed three of our five marks. Its reaction enthalpies are off by 7 kJ/mol on average (8%) in 27 cases with no transition metal, which passed, and by 20 (24%) in 14 with one, which missed. Its 16 rates of abstraction are off threefold on average, which passed. Its 12 other rates are off twentyfold, and their changes between like cases by 106%, which missed. The worst are its only two of transition metals: Ti(NMe2)4 with NH3 is ten million times too slow, for no known reason, and Fe(CO)4 with H2, which changes spin, 20,000 times too fast. Its 20 activation energies are off by 7 kJ/mol (42%), which missed. In that order CCSD(T), which lacks that Ti case, is off by 6%, 16%, elevenfold, eightfold and 21%. Four more cases have no calculated rate. Nearly all the rates are of silanes and germanes, and none is of Mo, W, Ru, Rh or Ir, nor of an exchange between centres, a silylation, an addition to an oxo or a transfer of O. The second reactant is a small molecule that stands for one site of a surface, and its other groups only cap the bonds that would go on into the solid. It's free in the gas, so it lacks the solid's stiffness, crowding and neighbouring sites, and a cap that bends round and binds can set a value or a trend. Each molecule is taken as a monomer, though some dimerise, as many of Al's do. No site's model was checked against a measurement on a surface. So a small difference between two sites may be chance."], "members": [{"member": "a carbosilane ring of two Si (a low-k SiOCH, as cyclo[CH2SiH2CH2SiH2]), at its Si–C: Hf(CH3)2Cp2 + cyclo[CH2SiH2CH2SiH2] → Hf(CH2SiH2CH2SiH2(cyclo[CHCHCHCHCH]))(CH3)2Cp (Cp is cyclopentadienyl, C5H5)", "note": "The highest saddle is also held by another of the model's groups (Hf–H 2.14 Å, order 0.21). Unless that is a neighbouring group of the site itself, a surface may not offer it, so the saddle may lie too low. Its own record has other doubts.", "ωB97M-V": 206.7, "PW6B95-D3(BJ)": 189.4, "PBE0-D3(BJ)": 191.4, "r²SCAN-D4": 198.4}, {"member": "a chloride (silica, as SiCl(OSiH3)3), at its Si–Cl: Hf(CH3)2Cp2 + SiCl(OSiH3)3 → Hf(CH3)2CpCl + Si(OSiH3)3(cyclo[CHCHCHCHCH]) (Cp is cyclopentadienyl, C5H5)", "ωB97M-V": 143.4, "PW6B95-D3(BJ)": 140.2, "PBE0-D3(BJ)": 141.3, "r²SCAN-D4": 145.6}, {"member": "a fluoride (silica, as SiF(OSiH3)3), at its Si–F: Hf(CH3)2Cp2 + SiF(OSiH3)3 → Hf(CH3)2CpF + Si(OSiH3)3(cyclo[CHCHCHCHCH]) (Cp is cyclopentadienyl, C5H5)", "note": "Its own record has doubts.", "ωB97M-V": 148.4, "PW6B95-D3(BJ)": 152.3, "PBE0-D3(BJ)": 149.8, "r²SCAN-D4": 145.0}, {"member": "a geminal silanol (silica, as Si(OH)2(OSiH3)2), at its H–OSi(OH)(OSiH3)2: Hf(CH3)2Cp2 + Si(OH)2(OSiH3)2 → Hf(OSi(OH)(OSiH3)2)(CH3)2Cp + CpH (Cp is cyclopentadienyl, C5H5)", "note": "Its own record has doubts.", "ωB97M-V": 54.3, "PW6B95-D3(BJ)": 58.6, "PBE0-D3(BJ)": 46.4, "r²SCAN-D4": 37.7}, {"member": "a hydride (silica, as SiH(OSiH3)3), at its H–Si(OSiH3)3: Hf(CH3)2Cp2 + SiH(OSiH3)3 → Hf(Si(OSiH3)3)(CH3)2Cp + CpH (Cp is cyclopentadienyl, C5H5)", "ωB97M-V": 232.2, "PW6B95-D3(BJ)": 206.5, "PBE0-D3(BJ)": 209.7, "r²SCAN-D4": 217.0}, {"member": "a hydride (silica, as SiH(OSiH3)3), at its Si–H: Hf(CH3)2Cp2 + SiH(OSiH3)3 → HfH(CH3)2Cp + Si(OSiH3)3(cyclo[CHCHCHCHCH]) (Cp is cyclopentadienyl, C5H5)", "note": "The highest saddle is also held by another of the model's groups (Hf–O 2.40 Å, order 0.20). Unless that is a neighbouring group of the site itself, a surface may not offer it, so the saddle may lie too low.", "ωB97M-V": 157.6, "PW6B95-D3(BJ)": 148.2, "PBE0-D3(BJ)": 151.5, "r²SCAN-D4": 156.0}, {"member": "a hydride on nitride (silicon nitride, as SiH(NH2)3), at its Si–H: Hf(CH3)2Cp2 + SiH(NH2)3 → HfH(CH3)2Cp + Si(NH2)3(cyclo[CHCHCHCHCH]) (Cp is cyclopentadienyl, C5H5)", "note": "The highest saddle is also held by another of the model's groups (Hf–N 2.37 Å, order 0.48). Unless that is a neighbouring group of the site itself, a surface may not offer it, so the saddle may lie too low.", "ωB97M-V": 140.9, "PW6B95-D3(BJ)": 131.0, "PBE0-D3(BJ)": 130.3, "r²SCAN-D4": 134.1}, {"member": "a lone silanol (silica, as Si(OH)(OSiH3)3), at its H–OSi(OSiH3)3: Hf(CH3)2Cp2 + Si(OH)(OSiH3)3 → Hf(OSi(OSiH3)3)(CH3)2Cp + CpH (Cp is cyclopentadienyl, C5H5)", "note": "Its own record has doubts.", "ωB97M-V": 53.3, "PW6B95-D3(BJ)": 54.8, "PBE0-D3(BJ)": 45.5, "r²SCAN-D4": 38.8}, {"member": "a lone silanol, in its smallest model (silica, as SiH3OH), at its H–OSiH3: Hf(CH3)2Cp2 + SiH3OH → Hf(OSiH3)(CH3)2Cp + CpH (Cp is cyclopentadienyl, C5H5)", "note": "Its own record has doubts.", "ωB97M-V": 68.1, "PW6B95-D3(BJ)": 74.2, "PBE0-D3(BJ)": 60.4, "r²SCAN-D4": 49.1}, {"member": "a pair of neighbouring silanols (silica, as HOSiH2OSiH2OH), at its H–OSiH2OSiH2OH: Hf(CH3)2Cp2 + HOSiH2OSiH2OH → Hf(OSiH2OSiH2OH)(CH3)2Cp + CpH (Cp is cyclopentadienyl, C5H5)", "note": "The proton passes straight from the first OH. The highest saddle is also held by another of the model's groups (Hf–O 2.34 Å, order 0.35; C–H 1.89 Å, order 0.16). Unless that is a neighbouring group of the site itself, a surface may not offer it, so the saddle may lie too low. Its own record has other doubts.", "ωB97M-V": 44.4, "PW6B95-D3(BJ)": 45.1, "PBE0-D3(BJ)": 32.9, "r²SCAN-D4": 23.2}, {"member": "a phenolic hydroxyl (an oxidised carbon mask, or a resist, as C6H5OH), at its H–OC6H5: Hf(CH3)2Cp2 + C6H5OH → Hf(OC6H5)(CH3)2Cp + CpH (Cp is cyclopentadienyl, C5H5)", "note": "Its own record has doubts.", "ωB97M-V": 72.4, "PW6B95-D3(BJ)": 80.1, "PBE0-D3(BJ)": 65.8, "r²SCAN-D4": 56.1}, {"member": "a silanol beside a fluoride (silica, as SiF(OH)(OSiH3)2), at its H–OSiF(OSiH3)2: Hf(CH3)2Cp2 + SiF(OH)(OSiH3)2 → Hf(OSiF(OSiH3)2)(CH3)2Cp + CpH (Cp is cyclopentadienyl, C5H5)", "note": "Its own record has doubts.", "ωB97M-V": 55.7, "PW6B95-D3(BJ)": 58.8, "PBE0-D3(BJ)": 48.1, "r²SCAN-D4": 40.5}, {"member": "a silanol beside a methyl (a low-k SiOCH, as Si(OH)(CH3)(OSiH3)2), at its H–OSi(CH3)(OSiH3)2: Hf(CH3)2Cp2 + Si(OH)(CH3)(OSiH3)2 → Hf(OSi(CH3)(OSiH3)2)(CH3)2Cp + CpH (Cp is cyclopentadienyl, C5H5)", "note": "Its own record has doubts.", "ωB97M-V": 55.9, "PW6B95-D3(BJ)": 60.0, "PBE0-D3(BJ)": 47.4, "r²SCAN-D4": 40.7}, {"member": "a silanol on nitride (silicon nitride, as Si(OH)(NH2)3), at its H–OSi(NH2)3: Hf(CH3)2Cp2 + Si(OH)(NH2)3 → Hf(OSi(NH2)3)(CH3)2Cp + CpH (Cp is cyclopentadienyl, C5H5)", "note": "Its own record has doubts.", "ωB97M-V": 62.2, "PW6B95-D3(BJ)": 67.9, "PBE0-D3(BJ)": 54.6, "r²SCAN-D4": 45.5}, {"member": "a silanone, which is an Si=O (silica, as Si(O)(OSiH3)2), at its Si–O: Hf(CH3)2Cp2 + Si(O)(OSiH3)2 → Hf(OSi(OSiH3)2(cyclo[CHCHCHCHCH]))(CH3)2Cp (Cp is cyclopentadienyl, C5H5)", "note": "Its own record has doubts.", "ωB97M-V": -18.8, "PW6B95-D3(BJ)": -25.8, "PBE0-D3(BJ)": -11.7, "r²SCAN-D4": -13.3}, {"member": "a silazane ring of two Si (silicon nitride, as cyclo[NHSiH2NHSiH2]), at its H–cyclo[NSiH2NHSiH2]: Hf(CH3)2Cp2 + cyclo[NHSiH2NHSiH2] → Hf(cyclo[NSiH2NHSiH2])(CH3)2Cp + CpH (Cp is cyclopentadienyl, C5H5)", "note": "Its own record has doubts.", "ωB97M-V": 123.2, "PW6B95-D3(BJ)": 123.0, "PBE0-D3(BJ)": 109.2, "r²SCAN-D4": 106.2}, {"member": "a silazane ring of two Si (silicon nitride, as cyclo[NHSiH2NHSiH2]), at its Si–N: Hf(CH3)2Cp2 + cyclo[NHSiH2NHSiH2] → Hf(NHSiH2NHSiH2(cyclo[CHCHCHCHCH]))(CH3)2Cp (Cp is cyclopentadienyl, C5H5)", "note": "The highest saddle is also held by another of the model's groups (Hf–H 2.16 Å, order 0.23). Unless that is a neighbouring group of the site itself, a surface may not offer it, so the saddle may lie too low. Its own record has other doubts.", "ωB97M-V": 88.2, "PW6B95-D3(BJ)": 75.7, "PBE0-D3(BJ)": 73.2, "r²SCAN-D4": 78.3}, {"member": "a siloxane ring of four Si (silica, as cyclo[OSiH2OSiH2OSiH2OSiH2]), at its Si–O: Hf(CH3)2Cp2 + cyclo[OSiH2OSiH2OSiH2OSiH2] → Hf(OSiH2OSiH2OSiH2OSiH2(cyclo[CHCHCHCHCH]))(CH3)2Cp (Cp is cyclopentadienyl, C5H5)", "note": "The highest saddle is also held by another of the model's groups (Hf–H 2.29 Å, order 0.15). Unless that is a neighbouring group of the site itself, a surface may not offer it, so the saddle may lie too low.", "ωB97M-V": 154.3, "PW6B95-D3(BJ)": 141.5, "PBE0-D3(BJ)": 145.0, "r²SCAN-D4": 148.1}, {"member": "a siloxane ring of three Si (silica, as cyclo[OSiH2OSiH2OSiH2]), at its Si–O: Hf(CH3)2Cp2 + cyclo[OSiH2OSiH2OSiH2] → Hf(OSiH2OSiH2OSiH2(cyclo[CHCHCHCHCH]))(CH3)2Cp (Cp is cyclopentadienyl, C5H5)", "note": "The highest saddle is also held by another of the model's groups (Hf–H 2.26 Å, order 0.17). Unless that is a neighbouring group of the site itself, a surface may not offer it, so the saddle may lie too low.", "ωB97M-V": 158.6, "PW6B95-D3(BJ)": 145.4, "PBE0-D3(BJ)": 148.5, "r²SCAN-D4": 150.4}, {"member": "a siloxane ring of two Si (silica, as cyclo[OSiH2OSiH2]), at its Si–O: Hf(CH3)2Cp2 + cyclo[OSiH2OSiH2] → Hf(OSiH2OSiH2(cyclo[CHCHCHCHCH]))(CH3)2Cp (Cp is cyclopentadienyl, C5H5)", "ωB97M-V": 66.7, "PW6B95-D3(BJ)": 67.5, "PBE0-D3(BJ)": 60.1, "r²SCAN-D4": 58.9}, {"member": "an amino group (silicon nitride, as Si(NH2)4), at its H–NHSi(NH2)3: Hf(CH3)2Cp2 + Si(NH2)4 → Hf(NHSi(NH2)3)(CH3)2Cp + CpH (Cp is cyclopentadienyl, C5H5)", "note": "The highest saddle is also held by another of the model's groups (Hf–N 2.39 Å, order 0.42). Unless that is a neighbouring group of the site itself, a surface may not offer it, so the saddle may lie too low.", "ωB97M-V": 97.9, "PW6B95-D3(BJ)": 91.8, "PBE0-D3(BJ)": 79.9, "r²SCAN-D4": 75.9}, {"member": "an amino group (silicon nitride, as Si(NH2)4), at its Si–NH2: Hf(CH3)2Cp2 + Si(NH2)4 → Hf(CH3)2(NH2)Cp + Si(NH2)3(cyclo[CHCHCHCHCH]) (Cp is cyclopentadienyl, C5H5)", "note": "The highest saddle is also held by another of the model's groups (Hf–N 2.35 Å, order 0.44). Unless that is a neighbouring group of the site itself, a surface may not offer it, so the saddle may lie too low. Its own record has other doubts.", "ωB97M-V": 136.5, "PW6B95-D3(BJ)": 130.6, "PBE0-D3(BJ)": 127.6, "r²SCAN-D4": 130.3}, {"member": "an imide bridge (silicon nitride, as SiH3NHSiH3), at its H–N(SiH3)2: Hf(CH3)2Cp2 + SiH3NHSiH3 → Hf(N(SiH3)2)(CH3)2Cp + CpH (Cp is cyclopentadienyl, C5H5)", "ωB97M-V": 126.4, "PW6B95-D3(BJ)": 123.2, "PBE0-D3(BJ)": 113.1, "r²SCAN-D4": 110.6}, {"member": "boron's hydroxyl (silica, as B(OH)(OSiH3)2), at its H–OB(OSiH3)2: Hf(CH3)2Cp2 + B(OH)(OSiH3)2 → Hf(OB(OSiH3)2)(CH3)2Cp + CpH (Cp is cyclopentadienyl, C5H5)", "note": "Its own record has doubts.", "ωB97M-V": 80.4, "PW6B95-D3(BJ)": 86.8, "PBE0-D3(BJ)": 74.1, "r²SCAN-D4": 63.5}], "agreement": {"margin": 4.0, "all methods": {"on_each_member's_sign": {"agree": 24, "disagree": 0}, "on_each_pair's_order": {"agree": 251, "disagree": 6, "too_close_to_tell": 19}}, "PW6B95-D3(BJ) against ωB97M-V": {"on_each_member's_sign": {"agree": 24, "disagree": 0}, "on_each_pair's_order": {"agree": 255, "disagree": 5, "too_close_to_tell": 16}, "mean_difference": -3.42, "mean_absolute_difference_as_percent_of_the_mean_size": 6.7, "mean_absolute_difference_in_changes_between_members_as_percent_of_their_mean_size": 15.1}, "PBE0-D3(BJ) against ωB97M-V": {"on_each_member's_sign": {"agree": 24, "disagree": 0}, "on_each_pair's_order": {"agree": 258, "disagree": 1, "too_close_to_tell": 17}, "mean_difference": -8.95, "mean_absolute_difference_as_percent_of_the_mean_size": 9.1, "mean_absolute_difference_in_changes_between_members_as_percent_of_their_mean_size": 10.0}, "r²SCAN-D4 against ωB97M-V": {"on_each_member's_sign": {"agree": 24, "disagree": 0}, "on_each_pair's_order": {"agree": 257, "disagree": 0, "too_close_to_tell": 19}, "mean_difference": -11.3, "mean_absolute_difference_as_percent_of_the_mean_size": 11.3, "mean_absolute_difference_in_changes_between_members_as_percent_of_their_mean_size": 12.6}}}]}